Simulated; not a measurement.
{"series": "Diffusion of Fe along the Σ3 (111)[1-10] symmetric tilt boundary of metals", "what_changes": "the host", "about": "These values are gathered from the members' own records, and the series may have further members that aren't given here. A pair of members is compared in the methods that have both. The methods disagree on it if two put it in opposite orders, each by more than any stated margin, and it's otherwise too close to tell if one is within that margin. Signs are counted likewise. A percentage is null where the mean size is within the margin. Agreement between methods doesn't show that they're right.", "quantities": [{"quantity": "activation energy in the easiest direction, in eV", "methods_and_checks": ["r²SCAN forms and saddles in the DFT code, from a learned potential's search, with the other methods as single points on those structures, scaled to their own lattices. They're at 0 K, with one defect in a small periodic cell. Each activation energy counts from the lowest state in its own cell, so a boundary that binds the mover can have a higher one than the crystal and still carry more. H, B, C, N and O were made to travel only as interstitials. This sort missed its lab check, of activation energies in metals. Differences between guests in one metal were off by 0.41 eV, or 148% of their measured size. Differences between metals' self-diffusion were off by 0.50 eV, or 54% of their measured size. Most guests' measurements are of the triple product, which includes segregation, and were compared with the route's top over the guest in the perfect crystal. The median of three of our higher-energy boundaries stood for a polycrystal. Each was taken in its easiest direction, though a real polycrystal needs the harder ones too."], "members": [{"member": "Cu (fcc)", "r²SCAN": 1.94, "PBEsol": 2.17, "RPBE": 1.76}, {"member": "Mo (bcc)", "r²SCAN": 2.17, "PBEsol": 2.44, "RPBE": 2.1}], "agreement": {"margin": 0.05, "PBEsol against r²SCAN": {"on_each_member's_sign": {"agree": 2, "disagree": 0}, "on_each_pair's_order": {"agree": 1, "disagree": 0}, "mean_difference": 0.25, "mean_absolute_difference_as_percent_of_the_mean_size": 12.2, "mean_absolute_difference_in_changes_between_members_as_percent_of_their_mean_size": 17.4}, "RPBE against r²SCAN": {"on_each_member's_sign": {"agree": 2, "disagree": 0}, "on_each_pair's_order": {"agree": 1, "disagree": 0}, "mean_difference": -0.125, "mean_absolute_difference_as_percent_of_the_mean_size": 6.1, "mean_absolute_difference_in_changes_between_members_as_percent_of_their_mean_size": 47.8}}}, {"quantity": "segregation energy of the lowest state, in eV (negative where it's bound)", "methods_and_checks": ["r²SCAN forms and saddles in the DFT code, from a learned potential's search, with the other methods as single points on those structures, scaled to their own lattices. They're at 0 K, with one defect in a small periodic cell. Each activation energy counts from the lowest state in its own cell, so a boundary that binds the mover can have a higher one than the crystal and still carry more. H, B, C, N and O were made to travel only as interstitials. This sort missed its lab check, of activation energies in metals. Differences between guests in one metal were off by 0.41 eV, or 148% of their measured size. Differences between metals' self-diffusion were off by 0.50 eV, or 54% of their measured size. Most guests' measurements are of the triple product, which includes segregation, and were compared with the route's top over the guest in the perfect crystal. The median of three of our higher-energy boundaries stood for a polycrystal. Each was taken in its easiest direction, though a real polycrystal needs the harder ones too."], "members": [{"member": "Cu (fcc)", "r²SCAN": 0.0, "PBEsol": 0.0, "RPBE": 0.0}, {"member": "Mo (bcc)", "r²SCAN": -0.83, "PBEsol": -1.22, "RPBE": -0.94}], "agreement": {"margin": 0.05, "PBEsol against r²SCAN": {"on_each_member's_sign": {"agree": 1, "disagree": 0, "too_close_to_tell": 1}, "on_each_pair's_order": {"agree": 1, "disagree": 0}, "mean_difference": -0.195, "mean_absolute_difference_as_percent_of_the_mean_size": 47.0, "mean_absolute_difference_in_changes_between_members_as_percent_of_their_mean_size": 47.0}, "RPBE against r²SCAN": {"on_each_member's_sign": {"agree": 1, "disagree": 0, "too_close_to_tell": 1}, "on_each_pair's_order": {"agree": 1, "disagree": 0}, "mean_difference": -0.055, "mean_absolute_difference_as_percent_of_the_mean_size": 13.3, "mean_absolute_difference_in_changes_between_members_as_percent_of_their_mean_size": 13.3}}}, {"quantity": "activation energy in the easiest direction less the perfect crystal's, in eV", "methods_and_checks": ["r²SCAN forms and saddles in the DFT code, from a learned potential's search, with the other methods as single points on those structures, scaled to their own lattices. They're at 0 K, with one defect in a small periodic cell. Each activation energy counts from the lowest state in its own cell, so a boundary that binds the mover can have a higher one than the crystal and still carry more. H, B, C, N and O were made to travel only as interstitials. This sort missed its lab check, of activation energies in metals. Differences between guests in one metal were off by 0.41 eV, or 148% of their measured size. Differences between metals' self-diffusion were off by 0.50 eV, or 54% of their measured size. Most guests' measurements are of the triple product, which includes segregation, and were compared with the route's top over the guest in the perfect crystal. The median of three of our higher-energy boundaries stood for a polycrystal. Each was taken in its easiest direction, though a real polycrystal needs the harder ones too."], "members": [{"member": "Cu (fcc)", "r²SCAN": 0.01, "PBEsol": 0.01, "RPBE": 0.0}, {"member": "Mo (bcc)", "r²SCAN": -2.15, "PBEsol": -1.59, "RPBE": -1.71}], "agreement": {"margin": 0.05, "PBEsol against r²SCAN": {"on_each_member's_sign": {"agree": 1, "disagree": 0, "too_close_to_tell": 1}, "on_each_pair's_order": {"agree": 1, "disagree": 0}, "mean_difference": 0.28, "mean_absolute_difference_as_percent_of_the_mean_size": 25.9, "mean_absolute_difference_in_changes_between_members_as_percent_of_their_mean_size": 25.9}, "RPBE against r²SCAN": {"on_each_member's_sign": {"agree": 1, "disagree": 0, "too_close_to_tell": 1}, "on_each_pair's_order": {"agree": 1, "disagree": 0}, "mean_difference": 0.215, "mean_absolute_difference_as_percent_of_the_mean_size": 20.8, "mean_absolute_difference_in_changes_between_members_as_percent_of_their_mean_size": 20.8}}}, {"quantity": "activation energy of that mover's dilute flux in the easiest direction less the perfect crystal's, in eV (with the segregation energy counted)", "methods_and_checks": ["r²SCAN forms and saddles in the DFT code, from a learned potential's search, with the other methods as single points on those structures, scaled to their own lattices. They're at 0 K, with one defect in a small periodic cell. Each activation energy counts from the lowest state in its own cell, so a boundary that binds the mover can have a higher one than the crystal and still carry more. H, B, C, N and O were made to travel only as interstitials. This sort missed its lab check, of activation energies in metals. Differences between guests in one metal were off by 0.41 eV, or 148% of their measured size. Differences between metals' self-diffusion were off by 0.50 eV, or 54% of their measured size. Most guests' measurements are of the triple product, which includes segregation, and were compared with the route's top over the guest in the perfect crystal. The median of three of our higher-energy boundaries stood for a polycrystal. Each was taken in its easiest direction, though a real polycrystal needs the harder ones too."], "members": [{"member": "Cu (fcc)", "r²SCAN": 0.01, "PBEsol": 0.01, "RPBE": 0.0}, {"member": "Mo (bcc)", "r²SCAN": -2.98, "PBEsol": -2.8, "RPBE": -2.65}], "agreement": {"margin": 0.05, "PBEsol against r²SCAN": {"on_each_member's_sign": {"agree": 1, "disagree": 0, "too_close_to_tell": 1}, "on_each_pair's_order": {"agree": 1, "disagree": 0}, "mean_difference": 0.09, "mean_absolute_difference_as_percent_of_the_mean_size": 6.0, "mean_absolute_difference_in_changes_between_members_as_percent_of_their_mean_size": 6.0}, "RPBE against r²SCAN": {"on_each_member's_sign": {"agree": 1, "disagree": 0, "too_close_to_tell": 1}, "on_each_pair's_order": {"agree": 1, "disagree": 0}, "mean_difference": 0.16, "mean_absolute_difference_as_percent_of_the_mean_size": 11.4, "mean_absolute_difference_in_changes_between_members_as_percent_of_their_mean_size": 11.4}}}]}